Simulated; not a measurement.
{"reaction": "WOF4 + CO → WF4 + CO2", "what": "Abstraction in the gas: CO takes O from W.", "about": "One reaction of two uncharged molecules in the gas. The first is a precursor for atomic layer or chemical vapour deposition, a fragment of one or the product of its earlier exchanges, and the other a co-reactant, etchant, by-product or radical that it may meet. Such reactions run where doses overlap, and are only analogues of those on a surface. The reaction was listed by rule, so the same pair may react faster in another way, and its molecules may never have been made. Each is taken as a monomer, though some, such as BH3 and many of Al's, dimerise. Formulas show which atoms are joined, and no multiple bonds.", "method": {"program": "PySCF 2.15.1, in Gaussian basis sets with density fitting. Elements beyond Kr have scalar-relativistic core potentials, and lighter ones no relativity.", "search": "The learned potential OrbMol-v2 searched each molecule's shapes, conformers and spins. It sought the path from random guesses with the bonds half made, and by drawing the free molecules together, and followed each saddle down on both sides. Isomers of one complex are taken to interconvert freely.", "structures": "The lowest few forms of each molecule and the lowest path's saddles were relaxed in ωB97X-D3(BJ), in def2-TZVP with def2-SVP on C and H. So were that path's intermediates, and the reactants' complex and the deepest one where the potential binds them by over 34 kJ/mol, in one whole spin. That functional also gave the harmonic vibrations (by finite differences), the dipoles, the Mayer bond orders and the Hirshfeld charges, whose free atoms are spherical, spin-restricted Hartree–Fock ones.", "energies": "Single points on those structures in def2-TZVPD, with no counterpoise correction. ωB97M-V is the main method, and each molecule has the spin that is lowest in it. Open shells are unrestricted, and so is a singlet saddle, pair's complex or molecule with a partly filled d shell, where ωB97X-D3(BJ) finds that lower. Those states were tested for stability only in that functional, from which the others start. The d⁰ molecules of Cr, Ru and Os were tested too, unless a doubt says otherwise, but are taken as open shells only where all four functionals prefer that by 8 kJ/mol or more, since exact exchange favours it. Other singlet molecules are restricted and untested. r²SCAN has no exact exchange, and usually puts barriers too low. Spin–orbit coupling is left out, but for the levels of free O, OH and halogen atoms, which are from separate first-order PBE0 runs in our DFT code.", "CCSD(T)": "On restricted Hartree–Fock orbitals with a frozen core, in def2-TZVPP, plus MP2's change on going to def2-QZVPP. It isn't extrapolated to a complete basis. Transition metals' outer s and p shells, and the d shells of Ga to Br and In to I, are correlated in these valence bases with no counterpoise correction, which overbinds their saddles and complexes (by up to 26 kJ/mol, or 39%, in a few tests in MP2).", "thermal_terms": "Ideal gases at 1 bar, of rigid rotors with unscaled harmonic vibrations, each in one conformer. The entropy of modes under about 100 cm⁻¹ is damped by Grimme's formula. All the methods share these terms.", "rates": "Transition-state theory from the free reactants over each saddle, with Eckart's tunnelling. That is in series with their meeting, as hard spheres 5 Å across, and with the products' parting, by detailed balance with such a meeting (or for a single product, with its falling apart at kT/h). They're forward rates, in the limit of high pressure, with any complex in a steady state. An error of 10 kJ/mol changes one eightfold at 300 °C. The shared entropies' error can be tenfold too, and isn't in the spread."}, "known_errors": ["Against measurements on small molecules, ωB97M-V missed three of our five marks. Its reaction enthalpies are off by 7 kJ/mol on average (8%) in 27 cases with no transition metal, which passed, and by 20 (24%) in 14 with one, which missed. Its 16 rates of abstraction are off threefold on average, which passed. Its 12 other rates are off twentyfold, and their changes between like cases by 106%, which missed. The worst are its only two of transition metals: Ti(NMe2)4 with NH3 is ten million times too slow, for no known reason, and Fe(CO)4 with H2, which changes spin, 20,000 times too fast. Its 20 activation energies are off by 7 kJ/mol (42%), which missed. In that order CCSD(T), which lacks that Ti case, is off by 6%, 16%, elevenfold, eightfold and 21%. Four more cases have no calculated rate. Nearly all the rates are of silanes and germanes, and none is of Mo, W, Ru, Rh or Ir, nor of an exchange between centres, a silylation, an addition to an oxo or a transfer of O.", "In 47 random cases with a rate, most of them small, a separate search from other random starts gave one over ten times higher in 1 (2%), by 300,000 times, and over ten times lower in 2.", "DFT refines only the potential's lowest saddle for a stage, unless that fails. "], "molecules": {"WOF4": {"spin": "singlet", "reacting_bonds": ["W–O 1.67 Å, order 2.17"], "charges_e": ["W +1.01"], "dipole_D": 0.39, "symmetry_number": 4}, "CO": {"spin": "singlet", "dipole_D": 0.09, "symmetry_number": 1}, "WF4": {"spin": "singlet", "charges_e": ["W +0.69"], "dipole_D": 0.01, "symmetry_number": 4}, "CO2": {"spin": "singlet", "reacting_bonds": ["C–O 1.16 Å, order 2.11"], "charges_e": ["C +0.35"], "dipole_D": 0.0, "symmetry_number": 2}}, "reaction_enthalpy_at_298_K_kJ_mol": {"ωB97M-V": 134.6, "PW6B95-D3(BJ)": 133.0, "PBE0-D3(BJ)": 131.3, "r²SCAN-D4": 157.6, "CCSD(T)": 174.6, "range": "43.3 kJ/mol, 30% of their mean size", "signs": "agree"}, "of_which_zero_point_kJ_mol": 6.1, "reaction_entropy_at_298_K_J_mol_K": 7.8, "ωB97M-V_reaction_free_energy_at_1_bar_kJ_mol": {"100 °C": 131.8, "200 °C": 131.4, "300 °C": 131.1, "400 °C": 130.8}, "paths": [{"whole_spin": "singlet", "tries": 240, "path": "The lowest found. A lower one may exist.", "stages": [{"saddle_between": "the reactants' complex and an intermediate with both the old and the new bonds, by descents in DFT", "imaginary_mode_cm-1": "498i", "enthalpy_over_the_free_reactants_at_298_K_kJ_mol": {"ωB97M-V": 174.0, "PW6B95-D3(BJ)": 156.0, "PBE0-D3(BJ)": 138.7, "r²SCAN-D4": 129.1, "CCSD(T)": 183.7, "range": "54.6 kJ/mol, 35% of their mean size", "signs": "agree"}, "of_which_zero_point_kJ_mol": 6.1, "entropy_at_298_K_J_mol_K": -150.3, "parting": ["W–O 1.82 Å, order 1.42"], "forming": ["C–O 1.60 Å, order 0.51"], "other_bonds_between_the_two": ["W–C 2.06 Å, order 0.83"], "charge_on_the_first_reactants_atoms_e": -0.01, "structure_Å": "W 0.00 0.00 0.00; F 1.22 -1.28 0.56; F 0.26 0.61 1.72; F 0.81 -0.14 -1.66; F -0.12 1.77 -0.52; O -1.80 -0.21 0.21; C -1.28 -1.52 -0.55; O -1.97 -2.40 -0.87"}]}], "rates": {"°C": [100, 200, 300, 400], "log10_rate_constant_cm3_per_molecule_and_s": {"ωB97M-V": [-38.6, -33.3, -29.8, -27.4], "PW6B95-D3(BJ)": [-36.1, -31.3, -28.2, -26.0], "PBE0-D3(BJ)": [-33.6, -29.4, -26.6, -24.6], "r²SCAN-D4": [-32.4, -28.4, -25.8, -23.9], "CCSD(T)": [-39.9, -34.4, -30.7, -28.1], "range": [7.5, 6.0, 4.9, 4.2]}, "ωB97M-V_log10_chance_per_collision": [-29.2, -24.0, -20.6, -18.1], "ωB97M-V_limited_at_300_°C_by": "a saddle", "ωB97M-V_tunnelling_factor_at_the_highest_saddle": [1.2, 1.1, 1.1, 1.1]}, "doubts": ["Some of these results are doubtful; see the notes after them."], "notes_on_the_results": {"doubts": ["On the potential the singlet saddle's descent towards the products stops in a strained form, about 23 kJ/mol over them. The way between the two wasn't sought, so the barrier may be higher.", "In DFT the singlet path stops at an intermediate, and the rest of the way wasn't followed, so a higher saddle may have been missed.", "Only one of the two searches found the lowest saddle, and it found no other near it. So this pair's saddles are easily missed, and a far lower one may exist."]}, "run_times": ["search over shapes, conformers and spins, with the learned potential OrbMol-v2, 4 runs (2 to 6 atoms): 16 to 18 s each on 4 vCPUs (AMD EPYC).", "ωB97X-D3(BJ) relaxations and vibrations, and single points in four functionals, in PySCF (6 atoms): 185 s on 8 vCPUs (AMD EPYC).", "ωB97X-D3(BJ) relaxations and vibrations, and single points in four functionals, in PySCF, 2 runs (2 to 3 atoms): 20 to 24 s each on 4 vCPUs (AMD EPYC).", "ωB97X-D3(BJ) relaxations and vibrations, and single points in four functionals, in PySCF (5 atoms): 1,603 s on 16 vCPUs (AMD EPYC).", "search for a reaction's path, with the learned potential OrbMol-v2, 2 runs (8 atoms): 193 to 437 s each on 16 vCPUs (AMD EPYC).", "ωB97X-D3(BJ) saddle search and vibrations, and single points in four functionals, in PySCF (8 atoms): 830 s on 8 vCPUs (AMD EPYC).", "CCSD(T) in a triple-zeta basis, and MP2 in that and a quadruple-zeta one, in PySCF (8 atoms): 1,485 s on 16 vCPUs (AMD EPYC).", "CCSD(T) in a triple-zeta basis, and MP2 in that and a quadruple-zeta one, in PySCF, 2 runs (5 to 6 atoms): 249 to 486 s each on 8 vCPUs (AMD EPYC).", "CCSD(T) in a triple-zeta basis, and MP2 in that and a quadruple-zeta one, in PySCF, 2 runs (2 to 3 atoms): 6 to 12 s each on 4 vCPUs (AMD EPYC)."]}